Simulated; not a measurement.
{"title": "Ordered monolayers of R–SiMe₂(NMe₂) (R = phenyl) on hydroxylated α-Al₂O₃(1-102), with 4.1 terminal OH and 4.1 bridging OH per nm²", "method": "Plane-wave PAW DFT in VASP 6.6.1, at 0 K with no vibrations. rev-vdW-DF2 relaxed the structures, and r²SCAN+rVV10, optB88-vdW and BEEF-vdW are single points on those. The three vdW-DFs use VASP's recommended PAW datasets at 500 eV, and r²SCAN+rVV10 harder ones at 600 eV. The single points have real-space projectors, a dipole correction and on a metal a finer mesh of k-points than the relaxations. Smearing is Gaussian, of 0.15 eV on a metal and otherwise 0.03, and energies are extrapolated to none. At each density, rigid molecules with extended chains were packed from random starts, the learned potential PET-MAD-S with D3 relaxed and varied the best of those, and DFT relaxed the lowest few. The free molecule is the lowest of up to four conformers, with its chain extended.", "known_errors": "This kind of calculation missed our marks against measured monolayers, each of which was compared at its measured density, or else at the one with the lowest energy per molecule. For 33 layers the change of work function was off by 0.5 to 0.6 eV (69 to 87%, by the functional), mostly too negative, which is about as poor as guessing one value. Only 8 of those were measured from a clean face, and there rev-vdW-DF2 was off by 0.4 eV (56%). The tilts of 22 were off by 23° (109%), mostly too large. The thicknesses of 13 were off by 18%, and the densities of 18 by 19%, both mostly too small. The energies are unchecked. A second, harder search of 55 random layers found a packing over 0.1 eV lower for 3 of them, by up to 0.3 eV (16%). It moved their changes of work function, which depend strongly on the packing, by about 0.14 eV (12%) on average, and by up to 1.6 eV. Finer k-points moved 16 layers' energies by at most 0.02 eV (0.3% on average). The layer is a perfect crystal with at most three molecules in its cell, on a flat face. So small a cell can space the heads unevenly, which overstates a layer's crowding. A real layer has disordered chains, domains and pinholes, and may rebuild the face, as thiolates do on Cu, Ag and Au by binding adatoms. The search started from the stated form of the head, with acidic protons free to move, so another form may be lower. No barrier to forming the layer, or to its falling apart, was calculated. The energies leave out the entropy that a gas loses on binding, and any solvent, so they don't by themselves say which density forms. ", "face": {"name": "hydroxylated α-Al₂O₃(1-102), with 4.1 terminal OH and 4.1 bridging OH per nm²", "made": "The slab was cut from the bulk crystal, with 3 layers of five planes, of which the lowest is held. Water was split on it, at places that were sought with the learned potential PET-MAD and ranked in r²SCAN+rVV10. Its back has the same ending, which is held too. It keeps the lattice constants of r²SCAN+rVV10, and was relaxed again in each layer's own cell.", "known_error": "The values are for the face as it was prepared, unless a doubt says otherwise."}, "molecule": {"formula": "C₁₀H₁₇NSi", "smiles": "CN(C)[Si](C)(C)c1ccccc1", "R": "phenyl"}, "equation": "O–H* + R–SiMe₂(NMe₂) → O–SiMe₂R* + HNMe₂", "notation": "* marks what is on the face, and a negative energy is downhill from the clean face and the gas. A tilt is from the face's normal, and the thickness runs from the clean face's highest atom to each molecule's highest, both other than H, and is averaged over the cell's molecules. The change of work function is that of the vacuum level over the face, against that under the slab. It leaves out band bending.", "layers": [{"molecules_per_nm²": 2.74, "area_per_molecule_Å²": 36.5, "molecules_in_the_cell": 2, "k_points": "2×3", "energy_of_the_equation_per_molecule_eV": {"rev-vdW-DF2": -1.02, "r²SCAN+rVV10": -1.17, "optB88-vdW": -1.28, "BEEF-vdW": -0.83}, "energy_per_area_in_rev-vdW-DF2_eV_per_nm²": -2.8, "change_of_work_function_eV": {"rev-vdW-DF2": 0.11, "r²SCAN+rVV10": 0.12, "optB88-vdW": 0.11, "BEEF-vdW": 0.12}, "tilt_of_each_tail_degrees": [35, 50], "thickness_Å": 5.0, "each_molecule's_bonds_to_the_face_Å": ["Si–O 1.66", "Si–O 1.65"], "packings_relaxed_with_the_potential": 80, "DFT's_other_packings_above_it_eV_per_molecule": [0.0, 0.06]}, {"molecules_per_nm²": 2.05, "area_per_molecule_Å²": 48.7, "molecules_in_the_cell": 1, "k_points": "2×3", "energy_of_the_equation_per_molecule_eV": {"rev-vdW-DF2": -1.24, "r²SCAN+rVV10": -1.43, "optB88-vdW": -1.49, "BEEF-vdW": -0.91}, "energy_per_area_in_rev-vdW-DF2_eV_per_nm²": -2.5, "change_of_work_function_eV": {"rev-vdW-DF2": 0.03, "r²SCAN+rVV10": 0.04, "optB88-vdW": 0.03, "BEEF-vdW": 0.04}, "tilt_of_each_tail_degrees": [74], "thickness_Å": 3.4, "each_molecule's_bonds_to_the_face_Å": ["Si–O 1.65"], "packings_relaxed_with_the_potential": 80, "DFT's_other_packings_above_it_eV_per_molecule": [0.09, 0.11]}], "between_the_densities": {"molecules_per_nm²_with_the_lowest_energy_per_molecule": {"rev-vdW-DF2": 2.05, "r²SCAN+rVV10": 2.05, "optB88-vdW": 2.05, "BEEF-vdW": 2.05}, "one_density_is_within_0.05_eV_of_the_lowest_in_every_method": true, "energy_of_each_added_molecule_eV": {"from 2.05 to 2.74 per nm²": {"rev-vdW-DF2": -0.4, "r²SCAN+rVV10": -0.4, "optB88-vdW": -0.6, "BEEF-vdW": -0.6}}, "note": "An added molecule's energy is a small difference between two layers, which magnifies their errors several times."}, "structure_of_one_layer": {"molecules_per_nm²": 2.74, "cell_Å": [[-5.94, 9.018, 0.0], [-6.614, -2.254, 0.0], [0.0, 0.0, 42.0]], "atoms_Å": ["O -5.80 2.26 1.74 held", "H -5.67 2.85 1.00 held", "O -8.39 2.91 3.03 held", "H -8.78 3.56 2.36 held", "O -6.43 4.76 3.12 held", "Al -6.50 2.91 3.25 held", "Al -5.60 -0.57 3.58 held", "O -6.41 1.12 4.07 held", "O -4.73 3.15 4.11 held", "Al -7.93 0.29 4.81 held", "Al -4.60 1.47 4.88 held", "O -2.81 1.32 5.22 held", "O -4.79 -0.46 5.23 held", "O -9.07 6.66 6.56", "O -7.06 8.48 6.58", "Al -10.58 5.43 6.92", "Al -5.51 -0.20 6.95", "O -2.95 2.60 7.64", "O -7.89 2.34 7.66", "Al -9.52 7.40 8.37", "Al -4.44 1.76 8.39", "O -9.72 5.48 8.73", "O -5.95 0.54 8.76", "O -8.48 0.89 10.08", "O -5.61 8.13 10.08", "Al -10.43 5.74 10.42", "Al -7.09 6.92 10.51", "O -10.30 4.04 11.18", "O -6.87 -0.69 11.25", "Al -7.67 1.00 11.77", "Al -8.53 4.30 12.04", "O -8.60 2.44 12.22", "O -2.47 2.06 12.36", "H -2.04 1.39 13.00", "O -0.72 0.45 13.67", "O -1.61 0.01 1.74 held", "H -1.49 0.60 1.00 held", "O -4.21 0.65 3.03 held", "H -4.60 1.31 2.36 held", "O -2.25 2.51 3.12 held", "Al -2.32 0.65 3.25 held", "Al -7.36 6.20 3.58 held", "O -8.17 7.89 4.07 held", "O -7.16 -1.36 4.11 held", "Al -9.69 7.05 4.81 held", "Al -6.36 8.23 4.88 held", "O -11.18 5.83 5.22 held", "O -6.55 6.30 5.23 held", "O -4.89 4.40 6.56", "O -9.49 3.97 6.58", "Al -6.40 3.18 6.92", "Al -7.26 6.57 6.95", "O -11.32 7.11 7.64", "O -3.70 0.09 7.66", "Al -5.33 5.14 8.36", "Al -6.20 8.53 8.39", "O -5.53 3.23 8.73", "O -7.71 7.31 8.76", "O -4.28 -1.36 10.08", "O -8.03 3.62 10.08", "Al -6.23 3.47 10.42", "Al -9.53 2.39 10.50", "O -6.11 1.80 11.22", "O -8.60 6.07 11.24", "Al -9.43 7.76 11.79", "Al -4.39 2.03 12.17", "O -4.43 0.18 12.21", "O -10.80 6.53 12.30", "H -10.37 5.84 12.96", "O -9.27 4.95 13.55", "H -9.46 4.36 14.29", "O -9.98 4.52 1.74 held", "H -9.86 5.11 1.00 held", "O -5.96 7.42 3.03 held", "H -6.35 8.07 2.36 held", "O -10.62 7.02 3.12 held", "Al -10.69 5.16 3.25 held", "Al -3.17 3.94 3.58 held", "O -3.98 5.63 4.07 held", "O -8.92 5.40 4.11 held", "Al -5.50 4.80 4.81 held", "Al -8.79 3.72 4.88 held", "O -6.99 3.58 5.22 held", "O -8.98 1.79 5.23 held", "O -7.32 -0.11 6.56", "O -5.31 1.72 6.58", "Al -2.21 0.92 6.92", "Al -3.08 4.31 6.95", "O -7.14 4.85 7.65", "O -5.46 6.85 7.66", "Al -7.76 0.63 8.37", "Al -8.63 4.02 8.39", "O -1.35 0.97 8.73", "O -3.52 5.04 8.75", "O -6.04 5.40 10.07", "O -3.85 1.35 10.07", "Al -2.06 1.22 10.43", "Al -5.33 0.15 10.50", "O -1.92 -0.45 11.26", "O -4.43 3.81 11.30", "Al -5.24 5.51 11.76", "Al -6.08 8.81 12.12", "O -6.17 6.94 12.23", "O -6.65 4.29 12.29", "H -6.31 3.58 12.93", "O -5.21 2.52 13.70", "Si -5.19 3.24 15.19", "C -6.87 4.00 15.58", "C -3.92 4.62 15.12", "C -4.88 2.09 16.64", "C -4.58 2.67 17.88", "C -4.40 1.89 19.02", "C -4.55 0.50 18.94", "C -4.87 -0.10 17.72", "C -5.03 0.69 16.58", "H -7.15 4.82 14.91", "H -7.66 3.23 15.55", "H -6.83 4.40 16.60", "H -3.10 4.36 14.43", "H -4.43 5.53 14.75", "H -3.50 4.87 16.10", "H -4.46 3.75 17.96", "H -4.15 2.36 19.98", "H -4.41 -0.12 19.84", "H -5.00 -1.18 17.67", "H -5.27 0.21 15.63", "Si -1.30 0.01 15.15", "C -2.77 -1.10 14.83", "C -1.72 1.59 16.05", "C -0.08 -0.93 16.23", "C -0.53 -1.57 17.40", "C 0.37 -2.16 18.29", "C 1.75 -2.10 18.03", "C 2.21 -1.48 16.87", "C 1.30 -0.90 15.98", "H -3.20 -1.51 15.76", "H -3.58 -0.55 14.32", "H -2.44 -1.97 14.23", "H -0.81 2.19 16.21", "H -2.43 2.20 15.47", "H -2.18 1.40 17.04", "H -1.60 -1.61 17.63", "H 0.01 -2.65 19.19", "H 2.46 -2.56 18.73", "H 3.28 -1.44 16.66", "H 1.68 -0.40 15.09"]}, "run_times": ["rev-vdW-DF2 relaxation of a molecule in VASP, with the learned potential PET-MAD-S choosing the steps, 2 runs (29 atoms): 365 to 416 s each on 32 vCPUs (AMD EPYC).", "single points of a molecule in VASP, in rev-vdW-DF2, optB88-vdW, BEEF-vdW (29 atoms): 282 s on 32 vCPUs (AMD EPYC).", "single points of a molecule in VASP, in r²SCAN+rVV10 (29 atoms): 489 s on 32 vCPUs (AMD EPYC).", "rev-vdW-DF2 relaxation of a molecule in VASP, with the learned potential PET-MAD-S choosing the steps (10 atoms): 458 s on 8 vCPUs (AMD EPYC).", "single points of a molecule in VASP, in rev-vdW-DF2, optB88-vdW, BEEF-vdW (10 atoms): 708 s on 8 vCPUs (AMD EPYC).", "single points of a molecule in VASP, in r²SCAN+rVV10 (10 atoms): 599 s on 8 vCPUs (AMD EPYC).", "search over packings with the learned potential PET-MAD-S and D3 (146 atoms): 1,057 s on 32 vCPUs (AMD EPYC).", "rev-vdW-DF2 relaxation in VASP, with the learned potential PET-MAD-S choosing the steps, 12 runs (72 to 146 atoms): 216 to 972 s each on 32 vCPUs (AMD EPYC, Intel Xeon).", "single points in VASP, in rev-vdW-DF2, optB88-vdW, BEEF-vdW, 4 runs (72 to 146 atoms): 350 to 839 s each on 32 vCPUs (AMD EPYC, Intel Xeon).", "single points in VASP, in r²SCAN+rVV10, 4 runs (72 to 146 atoms): 424 to 1,081 s each on 32 vCPUs (AMD EPYC, Intel Xeon).", "single points in VASP, in rev-vdW-DF2, with spin, 2 runs (91 to 146 atoms): 348 to 801 s each on 32 vCPUs (AMD EPYC).", "search over packings with the learned potential PET-MAD-S and D3 (91 atoms): 711 s on 16 vCPUs (AMD EPYC)."]}